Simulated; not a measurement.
{"formula": "Sr2Ni3Sn2", "space_group": "Pmma", "property": "Bader charges", "method": {"name": "r²SCAN, with Bader's analysis of the density", "program": "our DFT code", "known_error": "In our tests on over 100 crystals, our DFT code's and VASP's mean charges of an element differed by 0.01 e in the median, and by about 0.3 e at most, in perchlorates, where our DFT code's match a calculation with all the electrons."}, "notes": ["Sites are numbered by element in the order of the structure's list, and are given only where an element's atoms differ by 0.05 e or more.", "A Bader charge is not an oxidation state: in a salt it's usually smaller, and in an alloy it also counts how the atoms share the space.", "Our own script averages the atoms' charges, and gives any maximum of the density on a bond between two like atoms of a non-metal or metalloid to those atoms.", "Electrons between the atoms, as in an electride, count as an atom's unless the density has a maximum there.", "The values leave out spin–orbit coupling."], "caution": "The crystal's structure or ground state is in some doubt; see the notes after the results.", "values": {"mean_charges_e": {"Sr": 1.32, "Ni": -0.47, "Sn": -0.61}, "charges_of_unlike_sites_e": {"Sr1": 1.36, "Sr2": 1.29, "Ni1": -0.34, "Ni2": -0.54, "Sn1": -0.33, "Sn2": -0.9}, "mean_basin_volumes_Å3": {"Sr": 21.0, "Ni": 17.5, "Sn": 31.8}}, "structure": {"cell": {"a": 9.673, "b": 4.312, "c": 7.587}, "sites": [["Sr", "2a", 0, 0, 0], ["Sr", "2f", 0.25, 0.5, 0.3327], ["Ni", "2e", 0.25, 0, 0.6707], ["Ni", "4j", 0.0768, 0.5, 0.6419], ["Sn", "2c", 0, 0, 0.5], ["Sn", "2f", 0.25, 0.5, 0.8836]], "relaxed_in": "r²SCAN", "starting_structure": "a guess, made by putting other elements into a structure that a learned potential had relaxed, and scaling its cell"}, "ground_state": {"method": "r²SCAN", "program": "our DFT code", "energy_above_hull_meV_per_atom": 97, "magnetic_order": "ferromagnetic", "kind_of_order_is_decided_in_this_method": false}, "notes_on_the_results": {"notes": ["The remaining notes are on the crystal's structure and ground state.", "The magnetic order is undecided, since the lowest states are too close to rank with confidence. DFT often gives a metal weak moments that the real one lacks, so this one's may not be real."]}, "run_times": {"this_property": ["Our DFT code, r²SCAN single point with Bader charges (14 atoms, 288 k-points, spin-polarised): 82 s on 16 vCPUs (AMD EPYC)."]}}